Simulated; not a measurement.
{"formula": "Sr2ScAlO5", "space_group": "Ima2", "property": "Raman spectrum", "method": {"name": "harmonic modes at Γ, from force constants, Born charges and Raman tensors by perturbation theory in r²SCAN, with Placzek's formula for a powder's areas at 532 nm and 300 K, off resonance", "program": "The DFT code, with our own scripts for the modes, their symmetries and their areas", "known_error": "In our tests on 40 insulators, half of 110 measured Raman lines were met within 1.4%, and nine in ten within 7%; the line of largest area was the one that is measured strongest in 8 of 10 crystals (whose spectra we took from memory), and no efficiency was set against a measured one."}, "notes": ["Strongest means of largest area. Widths aren't calculated, and a narrow line may stand taller.", "Only a few kinds of bond are examined in naming a mode's motion, so it may also stretch others.", "Stability away from Γ wasn't calculated.", "The remaining notes are on the crystal's structure and ground state.", "The gap in r²SCAN is typically 20 to 30% too narrow, by our tests."], "structure": {"cell": {"a": 14.793, "b": 5.899, "c": 5.667}, "sites": [["Sr", "8c", 0.1147, 0.0177, 0], ["Sc", "4a", 0, 0, 0.4964], ["Al", "4b", 0.25, 0.5741, 0.0169], ["O", "4b", 0.25, 0.6981, 0.3066], ["O", "8c", 0.0132, 0.7478, 0.248], ["O", "8c", 0.1475, 0.0692, 0.4848]], "relaxed_in": "r²SCAN", "starting_structure": "a guess, made by putting other elements into another crystal's structure, and relaxing or resizing it with learned potentials"}, "values": {"lines_allowed_by_symmetry": 51, "strongest_line_cm-1": 87, "strongest_line_percent_of_area": 23, "strongest_line_efficiency_1e-9_per_cm_per_sr": 16, "total_efficiency_1e-9_per_cm_per_sr": 69, "lines": [{"frequency_cm-1": 73, "symmetry": "B1", "area_percent_of_strongest": "<1", "kinetic_energy_and_motion": "Sr 77%, O 22%"}, {"frequency_cm-1": 87, "symmetry": "A1", "area_percent_of_strongest": 100, "kinetic_energy_and_motion": "O 46%, Sr 43%"}, {"frequency_cm-1": 95, "symmetry": "A2", "area_percent_of_strongest": "<1", "kinetic_energy_and_motion": "Sr 91%"}, {"frequency_cm-1": 106, "symmetry": "B2", "area_percent_of_strongest": 3, "kinetic_energy_and_motion": "Sr 94%"}, {"frequency_cm-1": 114, "symmetry": "A1", "area_percent_of_strongest": 12, "kinetic_energy_and_motion": "O 58%, Sr 32%"}, {"frequency_cm-1": 122, "symmetry": "A2", "area_percent_of_strongest": "<1", "kinetic_energy_and_motion": "Sr 95%"}, {"frequency_cm-1": 129, "symmetry": "B2", "area_percent_of_strongest": 2, "kinetic_energy_and_motion": "Sr 94%"}, {"frequency_cm-1": 135, "symmetry": "B1", "area_percent_of_strongest": 5, "kinetic_energy_and_motion": "Sr 85%"}, {"frequency_cm-1": 146, "symmetry": "B1", "area_percent_of_strongest": 13, "kinetic_energy_and_motion": "O 76%, Sr 23%"}, {"frequency_cm-1": 146, "symmetry": "A2", "area_percent_of_strongest": "<1", "kinetic_energy_and_motion": "Sr 85%"}, {"frequency_cm-1": 171, "symmetry": "A1", "area_percent_of_strongest": 44, "kinetic_energy_and_motion": "Sr 73%, O 23%"}, {"frequency_cm-1": 174, "symmetry": "B1", "area_percent_of_strongest": 3, "kinetic_energy_and_motion": "Sr 46%, O 25%, Sc 24%"}, {"frequency_cm-1": 187, "symmetry": "A2", "area_percent_of_strongest": 2, "kinetic_energy_and_motion": "O 80%, Sr 16%"}, {"frequency_cm-1": 191, "symmetry": "B2", "area_percent_of_strongest": 7, "kinetic_energy_and_motion": "O 38%, Sr 35%, Sc 19%"}, {"frequency_cm-1": 198, "symmetry": "A1", "area_percent_of_strongest": 20, "kinetic_energy_and_motion": "Sr 57%, O 28%"}, {"frequency_cm-1": 199, "symmetry": "B2", "area_percent_of_strongest": 14, "kinetic_energy_and_motion": "O 80%"}, {"frequency_cm-1": 208, "symmetry": "B2", "area_percent_of_strongest": "<1", "kinetic_energy_and_motion": "O 49%, Sc 27%, Al 21%"}, {"frequency_cm-1": 216, "symmetry": "A1", "area_percent_of_strongest": 5, "kinetic_energy_and_motion": "O 59%, Sr 30%"}, {"frequency_cm-1": 220, "symmetry": "B1", "area_percent_of_strongest": 5, "kinetic_energy_and_motion": "O 86%"}, {"frequency_cm-1": 231, "symmetry": "B1", "area_percent_of_strongest": "<1", "kinetic_energy_and_motion": "O 58%, Sc 33%"}, {"frequency_cm-1": 235, "symmetry": "B2", "area_percent_of_strongest": "<1", "kinetic_energy_and_motion": "Sc 82%"}, {"frequency_cm-1": 252, "symmetry": "A2", "area_percent_of_strongest": 6, "kinetic_energy_and_motion": "O 84%"}, {"frequency_cm-1": 265, "symmetry": "A2", "area_percent_of_strongest": "<1", "kinetic_energy_and_motion": "O 96%"}, {"frequency_cm-1": 274, "symmetry": "B1", "area_percent_of_strongest": "<1", "kinetic_energy_and_motion": "O 86%"}, {"frequency_cm-1": 280, "symmetry": "A1", "area_percent_of_strongest": 7, "kinetic_energy_and_motion": "O 90%"}, {"frequency_cm-1": 303, "symmetry": "A1", "area_percent_of_strongest": 1, "kinetic_energy_and_motion": "Sc 52%, O 44%"}, {"frequency_cm-1": 311, "symmetry": "B2", "area_percent_of_strongest": "<1", "kinetic_energy_and_motion": "O 57%, Sc 41%"}, {"frequency_cm-1": 320, "symmetry": "B2", "area_percent_of_strongest": 10, "kinetic_energy_and_motion": "O 93%"}, {"frequency_cm-1": 349, "symmetry": "A1", "area_percent_of_strongest": 16, "kinetic_energy_and_motion": "O 74%, Al 23%"}, {"frequency_cm-1": 350, "symmetry": "A2", "area_percent_of_strongest": 1, "kinetic_energy_and_motion": "O 86%"}, {"frequency_cm-1": 355, "symmetry": "B1", "area_percent_of_strongest": 4, "kinetic_energy_and_motion": "O 72%, Al 18%"}, {"frequency_cm-1": 357, "symmetry": "B2", "area_percent_of_strongest": 3, "kinetic_energy_and_motion": "O 94%"}, {"frequency_cm-1": 372, "symmetry": "A2", "area_percent_of_strongest": 5, "kinetic_energy_and_motion": "O 58%, Al 41%"}, {"frequency_cm-1": 401, "symmetry": "A1", "area_percent_of_strongest": 3, "kinetic_energy_and_motion": "O 64%, Al 34%"}, {"frequency_cm-1": 413, "symmetry": "B1", "area_percent_of_strongest": "<1", "kinetic_energy_and_motion": "Sc 78%"}, {"frequency_cm-1": 428, "symmetry": "A2", "area_percent_of_strongest": "<1", "kinetic_energy_and_motion": "Sc 80%"}, {"frequency_cm-1": 436, "symmetry": "B2", "area_percent_of_strongest": "<1", "kinetic_energy_and_motion": "O 69%, Al 29%"}, {"frequency_cm-1": 453, "symmetry": "A2", "area_percent_of_strongest": 6, "kinetic_energy_and_motion": "O 99%"}, {"frequency_cm-1": 488, "symmetry": "B1", "area_percent_of_strongest": 12, "kinetic_energy_and_motion": "O 72%, Sc 17%"}, {"frequency_cm-1": 488, "symmetry": "A1", "area_percent_of_strongest": 39, "kinetic_energy_and_motion": "Al 57%, O 41%"}, {"frequency_cm-1": 519, "symmetry": "A1", "area_percent_of_strongest": "<1", "kinetic_energy_and_motion": "O 91%"}, {"frequency_cm-1": 532, "symmetry": "B1", "area_percent_of_strongest": 6, "kinetic_energy_and_motion": "O 100%"}, {"frequency_cm-1": 545, "symmetry": "B2", "area_percent_of_strongest": "<1", "kinetic_energy_and_motion": "O 86%"}, {"frequency_cm-1": 549, "symmetry": "B2", "area_percent_of_strongest": "<1", "kinetic_energy_and_motion": "Al 79%, O 20%"}, {"frequency_cm-1": 705, "symmetry": "A2", "area_percent_of_strongest": "<1", "kinetic_energy_and_motion": "O 90%"}, {"frequency_cm-1": 707, "symmetry": "B2", "area_percent_of_strongest": "<1", "kinetic_energy_and_motion": "O 79%, Al 21%; stretches Al–O"}, {"frequency_cm-1": 754, "symmetry": "A1", "area_percent_of_strongest": 6, "kinetic_energy_and_motion": "O 79%, Al 21%; stretches Al–O"}, {"frequency_cm-1": 769, "symmetry": "A1", "area_percent_of_strongest": 58, "kinetic_energy_and_motion": "O 78%, Al 21%; stretches Al–O"}, {"frequency_cm-1": 798, "symmetry": "B1", "area_percent_of_strongest": "<1", "kinetic_energy_and_motion": "O 55%, Al 45%; stretches Al–O"}, {"frequency_cm-1": 811, "symmetry": "A2", "area_percent_of_strongest": 2, "kinetic_energy_and_motion": "O 67%, Al 33%; stretches Al–O"}, {"frequency_cm-1": 811, "symmetry": "B2", "area_percent_of_strongest": "<1", "kinetic_energy_and_motion": "O 91%; stretches Al–O"}], "optical_modes_by_where_symmetry_allows_them": {"Raman": "12A2", "Raman and infrared": "13A1 + 12B1 + 14B2"}, "mean_electronic_permittivity": 3.5}, "ground_state": {"method": "r²SCAN", "program": "dft", "energy_above_hull_meV_per_atom": 0, "magnetic_order": "none"}, "notes_on_the_results": {"notes": ["In the vibration at 87 cm⁻¹, with the largest move of an atom taken as 0.1 Å, the first-order changes of length include −0.02 to +0.04 Å for Sr–O (2.49 to 2.98 Å long, and changing most at 2.61).", "For the three strongest lines, the sites with at least 15% of the kinetic energy are: Sr (43%) and O1 (40%) in the A1 line at 87 cm⁻¹; O3 (77%) and Al (21%) in the A1 line at 769 cm⁻¹; Sr (73%) and O1 (17%) in the A1 line at 171 cm⁻¹. An element's sites are numbered in the structure's order.", "Polar modes are given at their transverse frequencies, with only the Raman area that is scattered within about 15 cm⁻¹ of those. Their longitudinal and oblique waves scatter at other frequencies, up to 874 cm⁻¹, and are left out of the lines, the total and the shares."]}, "run_times": {"this_property": ["r²SCAN DFPT Γ-point phonons, permittivity and Born charges with their ground state (18 atoms, 32 k-points, further k-points of its own for the field's response): 33 s on 16 vCPUs (AMD EPYC).", "r²SCAN DFPT Raman tensors and χ⁽²⁾ with their ground state (18 atoms, 3×3×3 k-mesh, 4×4×4 k-mesh for the density and further k-points of its own for the field's response): 1.8 min on 16 vCPUs (AMD EPYC).", "Together these used 37 vCPU-minutes."]}}